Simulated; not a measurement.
{"series": "Pairs of N on a site of O with a defect on a site of Al in θ-Al2O3, at the charge -2", "what_changes": "the partner", "about": "These values are gathered from the members' own records, and the series may have further members that aren't given here. A pair of members is compared in the methods that have both. The methods disagree on it if two put it in opposite orders, each by more than any stated margin, and it's otherwise too close to tell if one is within that margin. Signs are counted likewise. A percentage is null where the mean size is within the margin. Agreement between methods doesn't show that they're right.", "quantities": [{"quantity": "the relaxation volume with the Fermi level tied to the valence band's edge, in Å³", "methods_and_checks": ["Plane-wave PAW DFT, from supercells' stresses, with each method on its own lattice. Against measurements, and as a share of their mean size, HSE06 missed the volumes of 12 dopants in Si, Ge, GaAs and diamond by 20% on average, the pressure shifts of 16 levels in Si, Ge, GaAs and InP by 19%, and the traceless dipoles of 6 defects in Si and diamond by 26%, with every clear sign right. Most of those levels' shifts are largely the band's own. No other host was checked, and so no oxide or nitride."], "members": [{"member": "Hf on a site of Al", "HSE06": 16.5, "DD-r²SCAN": 16.2, "r²SCAN": 16.6}, {"member": "a vacancy of Al", "HSE06": 0.0, "DD-r²SCAN": -0.6, "r²SCAN": -0.4}], "agreement": {"margin": 0.7, "all methods": {"on_each_member's_sign": {"agree": 1, "disagree": 0, "too_close_to_tell": 1}, "on_each_pair's_order": {"agree": 1, "disagree": 0}}, "DD-r²SCAN against HSE06": {"on_each_member's_sign": {"agree": 1, "disagree": 0, "too_close_to_tell": 1}, "on_each_pair's_order": {"agree": 1, "disagree": 0}, "mean_difference": -0.45, "mean_absolute_difference_as_percent_of_the_mean_size": 5.5, "mean_absolute_difference_in_changes_between_members_as_percent_of_their_mean_size": 1.8}, "r²SCAN against HSE06": {"on_each_member's_sign": {"agree": 1, "disagree": 0, "too_close_to_tell": 1}, "on_each_pair's_order": {"agree": 1, "disagree": 0}, "mean_difference": -0.15, "mean_absolute_difference_as_percent_of_the_mean_size": 3.0, "mean_absolute_difference_in_changes_between_members_as_percent_of_their_mean_size": 3.0}}}]}